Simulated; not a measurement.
{"formula": "Sc7Zr2", "space_group": "Cmcm", "property": "Bader charges", "method": {"name": "r²SCAN, with Bader's analysis of an all-electron density by linearised augmented plane waves (LAPW), on the structure that was relaxed by PAW", "program": "The DFT code, after a first analysis in the DFT code", "known_error": "LAPW is used since a first analysis by PAW showed a very flat density between the atoms. There a small change of the density can create, remove or multiply the electrons outside the atoms, and the DFT code warns that even a small error or strain can change an atom's charge by over 1 e. We give no figure for LAPW's own error, and these values are for one functional, one volume and one k-mesh, and for its default basis. A larger basis can still change or remove a faint maximum."}, "notes": ["Sites are numbered by element in the order of the structure's list, and are given only where an element's atoms differ by 0.05 e or more.", "A Bader charge is not an oxidation state: in a salt it's usually smaller, and in an alloy it also counts how the atoms share the space.", "Our own script averages the atoms' charges, and gives any maximum of the density on a bond between two like atoms of a non-metal or metalloid to those atoms.", "Electrons between the atoms, as in an electride, count as an atom's unless the density has a maximum there.", "The remaining notes are on the crystal's structure and ground state.", "r²SCAN can give a metal moments that are too large, or that the real one lacks, and can choose the wrong order."], "caution": "The crystal's structure or ground state is in some doubt; see the notes after the results.", "structure": {"cell": {"a": 9.916, "b": 5.702, "c": 15.551}, "sites": [["Sc", "4c", 0, 0.1647, 0.25], ["Sc", "8g", 0.1642, 0.6709, 0.25], ["Sc", "16h", 0.1662, 0.3332, 0.0814], ["Zr", "8f", 0, 0.1656, 0.5797]], "relaxed_in": "r²SCAN", "starting_structure": "a guess, made by putting other elements into another crystal's structure, and relaxing or resizing it with learned potentials"}, "values": {"mean_charges_e": {"Sc": 0.78, "Zr": -2.53}, "charges_of_unlike_sites_e": {"Sc1": 0.54, "Sc2": 0.59, "Sc3": 0.94}, "mean_basin_volumes_Å3": {"Sc": 17.9, "Zr": 45.4}, "electrons_outside_the_atoms_per_formula_unit": 0.41}, "ground_state": {"method": "r²SCAN", "program": "dft", "energy_above_hull_meV_per_atom": 16, "magnetic_order": "ferromagnetic", "kind_of_order_is_decided_in_this_method": false}, "notes_on_the_results": {"notes": ["The density has maxima away from the nuclei, whose 0.41 electrons per formula unit belong to no atom.", "Those maxima are faint: on the way to a nearby nucleus the density falls by at most 0.41%. The charges of a formula unit's atoms add up to the electrons outside the atoms, and so depend on them too.", "Without the faint maxima, the charge of one of Sc's sites would be about 0.14 e lower, by a rough estimate that shares each maximum equally among its nearest atoms.", "No other run in this record confirms LAPW's figures.", "The LAPW run was spin-polarised, and its cell of 18 atoms ended with an absolute magnetisation of 6.44 μB, for the first analysis's 6.38.", "The remaining notes are on the crystal's structure and ground state.", "The magnetic order is undecided, since the lowest states are too close to rank with confidence."]}, "run_times": {"this_property": ["r²SCAN single point with Bader charges (18 atoms, 240 k-points, spin-polarised): 87 s on 16 vCPUs (AMD EPYC).", "r²SCAN all-electron LAPW single point with Bader charges (18 atoms, 240 k-points, spin-polarised): 14 min on 4 vCPUs (Intel Xeon).", "Together these used 80 vCPU-minutes."]}}